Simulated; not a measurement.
{"formula": "Fr2NbF6", "space_group": "C2/m", "property": "orbital make-up of the electronic states", "method": {"name": "r²SCAN, with Löwdin's projections of the states", "program": "our DFT code", "known_error": "In our tests on 61 crystals, our DFT code and VASP agreed within 0.05 eV on a centre and 1 point on a share nine times in ten, but another choice of orbitals often changes a share by 10 to 60% of itself, and typically moves a centre by 0.1 eV, or by 0.3 for an early metal's d and 0.7 for a metal's p."}, "notes": ["Our DFT code projects the states on free atoms' orbitals, made orthogonal by Löwdin's method, and our own script averages over energy, so counts and shares are approximate.", "A shell's centre is the mean energy of the middle 80% of its filled states, over all its element's atoms, and its marks are the means around their 10% and 90% points. Its count includes its share of the bonds, so a formally empty shell has one too.", "What a shell has below the lowest energy that is counted, as in the 2s bands of N, O and F, is left out, so its count can be short.", "Energies are from the valence-band top, and states are counted down to −12 eV. A shell may have gaps between its marks, so its centre is a mean and needn't be a level. Weight in a distant band can pull a mark far out, and the centre too.", "The shares of the highest filled and the lowest empty state are means over any states that are degenerate with them. Those within 0.3 eV can differ, since a flatter band nearby can outweigh that state.", "The rest of the states lies in shells that aren't named, such as most elements' outer s, or in no orbital, as between the atoms. Most metals' empty p shells aren't projected on, so their neighbours' counts and shares take in part of that weight.", "The values leave out spin–orbit coupling.", "The remaining notes are on the crystal's structure and ground state.", "Nearly all the compounds of Fr from which the hull is built are copies of like elements' compounds, so a missing competing phase is likelier than usual.", "r²SCAN can choose the wrong magnetic order, or give one to a crystal that really has none."], "caution": "The crystal's structure or ground state is in some doubt; see the notes after the results.", "values": {"filled_shells": {"Nb 4d": {"electrons_per_atom": 2.5, "centre_eV": -5.69, "lower_mark_eV": -8.6, "upper_mark_eV": 0.0}, "F 2p": {"electrons_per_atom": 5.6, "centre_eV": -6.4, "lower_mark_eV": -8.1, "upper_mark_eV": -5.5}}, "shares_within_0.3_eV_of_the_valence_band_top_percent": {"Nb 4d": 74, "F 2p": 21, "the rest": 5}, "shares_within_0.3_eV_of_the_conduction_band_bottom_percent": {"Nb 4d": 76, "F 2p": 19, "the rest": 5}, "shares_of_the_highest_filled_state_percent": {"Nb 4d": 75, "F 2p": 21, "the rest": 4}, "shares_of_the_lowest_empty_state_percent": {"Nb 4d": 73, "F 2p": 19, "the rest": 8}, "other_spins_edge_below_the_valence_band_top_eV": 5.26, "other_spins_edge_above_the_conduction_band_bottom_eV": 0.44, "top_and_bottom_have_opposite_spins": false}, "structure": {"cell": {"a": 11.002, "b": 6.554, "c": 5.09, "beta": 90.78}, "sites": [["Fr", "4i", 0.3343, 0, 0.2987], ["Nb", "2a", 0, 0, 0], ["F", "4i", 0.1394, 0, 0.7665], ["F", "8j", 0.075, 0.227, 0.2119]], "relaxed_in": "r²SCAN", "starting_structure": "a guess, made by putting other elements into another crystal's structure, with its cell estimated from like compounds, by learned potentials and a fit to DFT's volumes"}, "ground_state": {"method": "r²SCAN", "program": "our DFT code", "energy_above_hull_meV_per_atom": 0, "magnetic_order": "ferromagnetic", "kind_of_order_is_decided_in_this_method": false}, "notes_on_the_results": {"notes": ["The remaining notes are on the crystal's structure and ground state.", "The crystal's relaxation began in space group P-3m1 with 9 atoms in the primitive cell, and didn't keep that symmetry.", "The magnetic order is undecided, since the lowest states are too close to rank with confidence.", "Without a U, the gap in r²SCAN of a compound with moments on an open d shell can be several times too narrow."]}, "run_times": {"this_property": ["Our DFT code, r²SCAN single point with density of states (9 atoms, 150 k-points, 1,100-point k-mesh for the density of states, spin-polarised): 66 s on 16 vCPUs (Intel Xeon)."]}}